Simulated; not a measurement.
{"material": "P2₁3 RhSi(100) on P-43m Cu₃TaS₄(100)", "family": "metals on semiconductors and insulators", "design": {"substrate": "Cu3TaS4", "film": "RhSi", "fit": 1}, "method": "One abrupt interface between two stoichiometric slabs in vacuum, at 0 K, with the film strained to the substrate. Indices are on the axes of each space group's standard setting. Each crystal was relaxed beforehand in r²SCAN+rVV10 in VASP. The learned potential PET-MAD ranked its faces and endings, and with D3 chose the arrangement, and but for magnetic metals and some other magnets set the film's thinning and inner displacements and each slab's far face, which DFT holds as they are. r²SCAN+rVV10 in our DFT code (PAW, 480 eV, dipole correction) relaxed up to 6 Å on each side of the interface, and the same atoms of each slab alone, for up to three pairs of endings. The values are those of the pair with the highest work of separation less the cost of its two cuts, which is the potential's less what the bare slabs gain in DFT. Band edges are those of the unstrained bulk crystals in HSE06, plus any spin–orbit shift from r²SCAN in VASP, lined up by the atoms' potentials in each slab's middle, and followed to the interface along any field there.", "check_against_measurements": {"summary": "The barriers were compared with published measurements on 249 pairs, whatever face was measured and with a pair's two barriers related by its measured gap, and were 0.45 eV off for electrons and 0.53 for holes (root mean square), with the largest misses on wide gaps. Their differences between two substrates under one metal beat predicting none, though for electrons only narrowly without the gaps of over 5 eV, but those between two metals on one substrate didn't: they were 0.44 eV off against 0.38, though 70% of those measured at 0.2 eV or more had the right sign. The works were compared with those of 62 pairs, mostly from liquid drops on ceramics or glass and then raised by 28% (the median by which the solid metals' calculated surface energies exceed their liquids' measured surface tensions), and were 0.76 J/m² too high on average, most of all on nitrides, SiC and diamond, and their differences were worse than predicting none (1.04 against 0.54 J/m²). The dipole is unchecked. Where two metals' barriers were calculated to differ by 0.65 eV or more, the measured difference was typically a third of that, so a ranking of metals is the calculation's, and may not hold in real contacts. The 25 electron barriers that were calculated at 0.6 eV or less, with 1.5 eV or more for holes, were 0.5 eV too low on average. About a fifth of the library was added after this comparison: most of its magnets, ordered alloys and semimetals, every crystal of over 24 atoms, and those with Pr, Nd or a noble gas. Eleven electron barriers with those metals, seven of them Cr's, were then 0.77 eV off, or 0.43 without Cr on BN, which was 2.2 eV too low. Three more were stopped unfinished.", "properties": {"electron barrier": {"bar": "missed, with an error in a change of substrate of 0.63 eV, against a bar of 0.40 and 1.31 for predicting no change", "least_change_taken_as_resolved": "0.65 eV"}, "hole barrier": {"bar": "missed, with an error in a change of substrate of 0.80 eV, against a bar of 0.40 and 1.71 for predicting no change", "least_change_taken_as_resolved": "0.8 eV"}}, "failed": {"a barrier's change between two metals on one substrate": "an error of 0.44 eV, against a bar of 0.40 and 0.38 for predicting no change", "work of separation": "an error in a change of 1.04 J/m², against a bar of 0.45 and 0.54 for predicting no change"}}, "known_limit": "Against measurements of liquid metals on crystals with a gap, this method's works of separation did worse than predicting no change. They are those of ideal, clean faces, and can be many times the measured ones, above all on diamond, SiC and nitrides.", "warnings": ["Nothing tests how far the two crystals would react in time, or whether this interface could be grown. Other faces, endings or oxygen contents can give very different values."], "caution": "Some of these results are doubtful; see the notes after them.", "substrate": {"formula": "Cu3TaS4", "space_group": "P-43m", "lattice_lengths_A": [5.448, 5.448, 5.448], "face": "(100)", "cells_in_the_ending": 2, "outer_planes_before_relaxing": "Cu, S₄ at 1.4 Å, Cu₄Ta₂ at 2.7 Å", "on_the_relaxed_bare_face": "each element's outermost atom lies at a depth of 0.0 Å for Cu, 1.2 Å for S and 2.4 Å for Ta", "hse06_gap_eV": 2.85, "r2scan_rvv10_gap_without_spin_orbit_coupling_eV": 2.06, "spin_orbit_coupling_included": true, "bare_ionisation_energy_eV": 6.55, "bare_electron_affinity_eV": 3.7}, "film": {"formula": "RhSi", "space_group": "P2_13", "lattice_lengths_A": [4.678, 4.678, 4.678], "face": "(100)", "cells_in_the_ending": 1, "outer_planes_before_relaxing": "RhSi, RhSi at 0.9 Å, RhSi at 2.3 Å", "on_the_relaxed_bare_face": "each element's outermost atom lies at a depth of 0.0 Å for Rh and 0.0 Å for Si", "note": "The lattice lengths are the unstrained crystal's, and the bare levels the strained film's.", "bare_work_function_eV": 4.64}, "fit": "5 cells of RhSi(100) on 4 of Cu₃TaS₄(100), with [02-1] along [001], in 118.7 Å² and 228 atoms; the film is strained by +4.2% and +4.2% in the plane and −2.6% along its normal", "values": {"electron_barrier_eV": 1.17, "hole_barrier_eV": 1.67, "work_of_separation_J_per_m2": 0.99, "shortest_distance_across_A": 2.3, "interface_dipole_eV": -0.24}, "standard_errors": {}, "definitions": {"electron_barrier_eV": "The substrate's conduction edge less the Fermi level.", "hole_barrier_eV": "The Fermi level less the substrate's valence edge.", "work_of_separation_J_per_m2": "The energy to part the interface into two relaxed slabs, with the film still strained.", "shortest_distance_across_A": "The shortest distance between an atom of the substrate and one of the film.", "interface_dipole_eV": "How far joining raises the film's levels against the substrate's, from where a common vacuum level puts them."}, "search": ["the learned potential PET-MAD, with D3's dispersion, relaxed 32 placings, and has a work of separation of 1.22 J/m² for this one", "Cu₃TaS₄(100) is made neutral by a partly filled outer plane, and ends, before relaxing and in 2 cells of its face, in Cu, S₄ at 1.4 Å, Cu₄Ta₂ at 2.7 Å", "RhSi ends, before relaxing and in one cell of its face, in RhSi, RhSi at 0.9 Å, RhSi at 2.3 Å", "RhSi is chiral, and the search may have laid it in either hand"], "other_endings": [], "bonding": "shortest distance across 2.30 Å (Si–Cu, the film's atom first); contacts within 1.17 times their covalent radii and 0.7 Å of both atoms' shortest: Si–Cu 3.4 per nm² at 2.30–2.42 Å, Si–S 0.8 per nm² at 2.35 Å, Rh–S 3.4 per nm² at 2.53–2.59 Å, Rh–Cu 5.1 per nm² at 2.61–2.96 Å", "structure": {"cell_A": [[0.0, 10.896, 0.0], [-10.896, 0.0, 0.0], [0.0, 0.0, 46.08]], "symbols": "Cu S S S S Cu Cu Ta Cu Cu Ta S S S S Cu Cu S S S S Cu Cu Ta Cu Cu Ta S S S S Cu Cu S S S S Cu Cu Ta Cu Cu Ta S S S S Cu Cu S S S S Cu Cu Ta Cu Cu Ta S S S S Cu Cu S S S S Cu Cu Ta Cu Cu Ta S S S S Cu Cu S S S S Cu Cu Ta Cu Cu Ta S S S S Cu Cu S S S S Cu Cu Ta Cu Cu Ta S S S S Cu Cu S S S S Cu Cu Ta Cu Cu Ta S S S S Cu Rh Si Si Rh Rh Si Si Rh Rh Si Si Rh Rh Si Si Rh Rh Si Si Rh Rh Si Si Rh Rh Si Si Rh Rh Si Si Rh Rh Si Si Rh Rh Si Si Rh Rh Si Si Rh Rh Si Si Rh Rh Si Si Rh Rh Si Si Rh Rh Si Si Rh Rh Si Si Rh Rh Si Si Rh Rh Si Si Rh Rh Si Si Rh Rh Si Si Rh Rh Si Si Rh Rh Si Si Rh Rh Si Si Rh Rh Si Si Rh Rh Si Si Rh", "substrate_atoms": 128, "positions_from_the_learned_potential_A": [[-2.73, 8.17, 7.04], [-1.38, 9.51, 8.2], [-4.07, 6.83, 8.2], [-1.34, 4.11, 8.19], [-9.55, 6.79, 8.19], [-10.9, 8.09, 9.53], [-8.25, 5.45, 9.53], [-2.72, 8.17, 9.57], [-10.89, 2.8, 9.53], [-2.65, 5.45, 9.53], [-2.72, 2.72, 9.38], [-9.5, 4.05, 10.89], [-1.4, 6.84, 10.89], [-9.48, 9.48, 10.77], [-6.86, 6.86, 10.77], [-2.73, 8.17, 12.26], [-2.72, 2.72, 12.18], [-1.39, 9.51, 13.61], [-4.06, 6.84, 13.61], [-1.39, 4.06, 13.61], [-9.51, 6.84, 13.61], [0.0, 8.17, 14.94], [-8.17, 5.45, 14.94], [-2.72, 8.17, 14.94], [0.0, 2.72, 14.94], [-2.72, 5.45, 14.94], [-2.72, 2.72, 14.94], [-9.51, 4.06, 16.27], [-1.39, 6.84, 16.27], [-9.51, 9.51, 16.27], [-6.84, 6.84, 16.27], [-2.72, 8.17, 17.66], [-2.72, 2.72, 17.66], [-1.39, 9.51, 19.06], [-4.06, 6.84, 19.06], [-1.39, 4.06, 19.06], [-9.51, 6.84, 19.06], [0.0, 8.17, 20.39], [-8.17, 5.45, 20.39], [-2.72, 8.17, 20.39], [0.0, 2.72, 20.39], [-2.72, 5.45, 20.39], [-2.72, 2.72, 20.39], [-9.51, 4.06, 21.72], [-1.39, 6.84, 21.72], [-9.51, 9.51, 21.72], [-6.84, 6.84, 21.72], [-2.74, 8.13, 23.17], [-2.71, 2.75, 23.03], [-1.46, 9.41, 24.6], [-3.94, 6.78, 24.62], [-1.33, 4.03, 24.38], [-9.53, 7.02, 24.57], [-10.88, 8.3, 25.91], [-8.3, 5.46, 25.61], [-2.7, 8.12, 26.06], [-10.87, 2.67, 25.68], [-2.53, 5.4, 25.81], [-2.7, 2.68, 25.65], [-9.6, 4.08, 26.98], [-1.13, 6.67, 27.15], [-9.59, 9.8, 27.1], [-6.79, 6.58, 26.98], [-3.05, 2.26, 28.31], [-8.17, 2.73, 7.04], [-6.83, 4.07, 8.2], [-9.51, 1.38, 8.2], [-6.79, 9.56, 8.19], [-4.1, 1.34, 8.19], [-5.45, 2.64, 9.53], [-2.8, 10.9, 9.53], [-8.17, 2.73, 9.57], [-5.44, 8.24, 9.53], [-8.1, 0.0, 9.53], [-8.17, 8.17, 9.38], [-4.06, 9.5, 10.89], [-6.84, 1.39, 10.89], [-4.04, 4.03, 10.77], [-1.41, 1.41, 10.77], [-8.17, 2.72, 12.26], [-8.17, 8.17, 12.18], [-6.84, 4.06, 13.61], [-9.51, 1.39, 13.61], [-6.84, 9.51, 13.61], [-4.06, 1.39, 13.61], [-5.45, 2.72, 14.94], [-2.72, 0.0, 14.94], [-8.17, 2.72, 14.94], [-5.45, 8.17, 14.94], [-8.17, 0.0, 14.94], [-8.17, 8.17, 14.94], [-4.06, 9.51, 16.27], [-6.84, 1.39, 16.27], [-4.06, 4.06, 16.27], [-1.39, 1.39, 16.27], [-8.17, 2.72, 17.66], [-8.17, 8.17, 17.66], [-6.84, 4.06, 19.06], [-9.51, 1.39, 19.06], [-6.84, 9.51, 19.06], [-4.06, 1.39, 19.06], [-5.45, 2.72, 20.39], [-2.72, 0.0, 20.39], [-8.17, 2.72, 20.39], [-5.45, 8.17, 20.39], [-8.17, 0.0, 20.39], [-8.17, 8.17, 20.39], [-4.06, 9.51, 21.72], [-6.84, 1.39, 21.72], [-4.06, 4.06, 21.72], [-1.39, 1.39, 21.72], [-8.17, 2.72, 23.09], [-8.17, 8.2, 23.15], [-6.87, 4.1, 24.41], [-9.39, 1.37, 24.49], [-6.85, 9.46, 24.56], [-4.09, 1.39, 24.32], [-5.42, 2.78, 25.61], [-2.86, 10.86, 25.63], [-8.13, 2.77, 25.83], [-5.43, 8.09, 25.69], [-8.04, 0.05, 25.83], [-8.16, 8.23, 26.02], [-4.22, 9.57, 27.06], [-6.66, 1.49, 27.08], [-3.99, 4.0, 27.01], [-1.44, 1.26, 26.94], [-6.12, 8.58, 28.17], [-1.57, 1.33, 39.01], [-1.27, 9.82, 39.04], [-3.75, 0.21, 38.42], [-9.97, 10.77, 38.27], [-3.1, 2.28, 36.9], [-1.1, 0.5, 36.91], [-0.81, 3.46, 36.08], [-3.16, 10.36, 35.99], [-1.41, 1.51, 34.76], [-1.21, 9.68, 34.67], [-3.72, 0.25, 33.82], [-10.12, 10.76, 33.75], [-3.03, 2.23, 32.5], [-1.16, 0.53, 32.43], [-0.76, 3.35, 31.6], [-3.2, 10.4, 31.57], [-1.42, 1.33, 30.25], [-1.17, 9.68, 30.04], [-3.86, 0.34, 29.45], [-9.83, 10.79, 29.33], [-8.11, 3.51, 39.01], [-7.81, 1.1, 39.04], [-10.28, 2.39, 38.42], [-5.61, 2.05, 38.27], [-9.64, 4.46, 36.9], [-7.64, 2.68, 36.91], [-7.35, 5.64, 36.08], [-9.7, 1.64, 35.99], [-7.95, 3.69, 34.76], [-7.74, 0.96, 34.67], [-10.24, 2.41, 33.82], [-5.74, 2.05, 33.73], [-9.65, 4.38, 32.53], [-7.72, 2.72, 32.46], [-7.38, 5.65, 31.55], [-9.69, 1.62, 31.57], [-8.01, 3.65, 30.32], [-7.73, 0.94, 30.1], [-10.22, 2.49, 29.43], [-5.75, 2.03, 29.34], [-10.29, 7.86, 39.01], [-9.99, 5.46, 39.04], [-1.57, 6.75, 38.42], [-7.79, 6.41, 38.27], [-0.92, 8.82, 36.9], [-9.82, 7.04, 36.91], [-9.52, 10.0, 36.08], [-0.99, 6.0, 35.99], [-10.13, 8.05, 34.76], [-9.92, 5.32, 34.67], [-1.52, 6.78, 33.8], [-7.96, 6.41, 33.74], [-0.92, 8.77, 32.5], [-9.88, 7.11, 32.42], [-9.51, 9.96, 31.56], [-0.96, 6.08, 31.48], [-10.19, 8.02, 30.24], [-9.82, 5.37, 30.1], [-1.63, 7.08, 29.33], [-7.63, 6.5, 29.31], [-5.93, 10.04, 39.01], [-5.63, 7.64, 39.04], [-8.1, 8.93, 38.42], [-3.43, 8.59, 38.27], [-7.46, 0.1, 36.9], [-5.46, 9.22, 36.91], [-5.17, 1.28, 36.08], [-7.52, 8.18, 35.99], [-5.77, 10.22, 34.76], [-5.57, 7.5, 34.67], [-8.08, 8.96, 33.83], [-3.59, 8.59, 33.73], [-7.46, 0.02, 32.53], [-5.54, 9.27, 32.47], [-5.16, 1.27, 31.54], [-7.55, 8.18, 31.58], [-5.89, 10.15, 30.3], [-5.47, 7.47, 30.18], [-8.08, 9.09, 29.41], [-3.43, 8.74, 29.25], [-3.75, 5.69, 39.01], [-3.45, 3.28, 39.04], [-5.93, 4.57, 38.42], [-1.25, 4.23, 38.27], [-5.28, 6.64, 36.9], [-3.28, 4.86, 36.91], [-2.99, 7.82, 36.08], [-5.34, 3.82, 35.99], [-3.59, 5.87, 34.76], [-3.39, 3.14, 34.67], [-5.89, 4.58, 33.81], [-1.4, 4.26, 33.72], [-5.3, 6.54, 32.52], [-3.32, 5.01, 32.45], [-2.97, 7.89, 31.51], [-5.27, 3.81, 31.54], [-3.61, 5.89, 30.27], [-3.19, 3.36, 30.31], [-5.95, 4.64, 29.46], [-1.07, 4.17, 29.47]], "relaxed_positions_A": [[-2.73, 8.17, 7.04], [-1.38, 9.51, 8.2], [-4.07, 6.83, 8.2], [-1.34, 4.11, 8.19], [-9.55, 6.79, 8.19], [-10.9, 8.09, 9.53], [-8.25, 5.45, 9.53], [-2.72, 8.17, 9.57], [-10.89, 2.8, 9.53], [-2.65, 5.45, 9.53], [-2.72, 2.72, 9.38], [-9.5, 4.05, 10.89], [-1.4, 6.84, 10.89], [-9.48, 9.48, 10.77], [-6.86, 6.86, 10.77], [-2.73, 8.17, 12.26], [-2.72, 2.72, 12.18], [-1.39, 9.51, 13.61], [-4.06, 6.84, 13.61], [-1.39, 4.06, 13.61], [-9.51, 6.84, 13.61], [0.0, 8.17, 14.94], [-8.17, 5.45, 14.94], [-2.72, 8.17, 14.94], [0.0, 2.72, 14.94], [-2.72, 5.45, 14.94], [-2.72, 2.72, 14.94], [-9.51, 4.06, 16.27], [-1.39, 6.84, 16.27], [-9.51, 9.51, 16.27], [-6.84, 6.84, 16.27], [-2.72, 8.17, 17.66], [-2.72, 2.72, 17.66], [-1.39, 9.51, 19.06], [-4.06, 6.84, 19.06], [-1.39, 4.06, 19.06], [-9.51, 6.84, 19.06], [0.0, 8.17, 20.39], [-8.17, 5.45, 20.39], [-2.72, 8.17, 20.39], [0.0, 2.72, 20.39], [-2.72, 5.45, 20.39], [-2.72, 2.72, 20.39], [-9.51, 4.06, 21.72], [-1.39, 6.84, 21.72], [-9.51, 9.51, 21.72], [-6.84, 6.84, 21.72], [-2.75, 8.12, 23.17], [-2.69, 2.76, 23.03], [-1.47, 9.43, 24.55], [-3.95, 6.78, 24.62], [-1.33, 4.05, 24.4], [-9.53, 7.03, 24.51], [-10.86, 8.34, 25.88], [-8.29, 5.5, 25.57], [-2.69, 8.12, 26.03], [-10.86, 2.71, 25.71], [-2.54, 5.4, 25.87], [-2.69, 2.68, 25.65], [-9.57, 4.15, 26.94], [-1.11, 6.7, 27.13], [-9.56, 9.83, 27.03], [-6.84, 6.65, 26.99], [-2.99, 2.26, 28.35], [-8.17, 2.73, 7.04], [-6.83, 4.07, 8.2], [-9.51, 1.38, 8.2], [-6.79, 9.56, 8.19], [-4.1, 1.34, 8.19], [-5.45, 2.64, 9.53], [-2.8, 10.9, 9.53], [-8.17, 2.73, 9.57], [-5.44, 8.24, 9.53], [-8.1, 0.0, 9.53], [-8.17, 8.17, 9.38], [-4.06, 9.5, 10.89], [-6.84, 1.39, 10.89], [-4.04, 4.03, 10.77], [-1.41, 1.41, 10.77], [-8.17, 2.72, 12.26], [-8.17, 8.17, 12.18], [-6.84, 4.06, 13.61], [-9.51, 1.39, 13.61], [-6.84, 9.51, 13.61], [-4.06, 1.39, 13.61], [-5.45, 2.72, 14.94], [-2.72, 0.0, 14.94], [-8.17, 2.72, 14.94], [-5.45, 8.17, 14.94], [-8.17, 0.0, 14.94], [-8.17, 8.17, 14.94], [-4.06, 9.51, 16.27], [-6.84, 1.39, 16.27], [-4.06, 4.06, 16.27], [-1.39, 1.39, 16.27], [-8.17, 2.72, 17.66], [-8.17, 8.17, 17.66], [-6.84, 4.06, 19.06], [-9.51, 1.39, 19.06], [-6.84, 9.51, 19.06], [-4.06, 1.39, 19.06], [-5.45, 2.72, 20.39], [-2.72, 0.0, 20.39], [-8.17, 2.72, 20.39], [-5.45, 8.17, 20.39], [-8.17, 0.0, 20.39], [-8.17, 8.17, 20.39], [-4.06, 9.51, 21.72], [-6.84, 1.39, 21.72], [-4.06, 4.06, 21.72], [-1.39, 1.39, 21.72], [-8.16, 2.74, 23.09], [-8.14, 8.23, 23.15], [-6.85, 4.13, 24.37], [-9.4, 1.41, 24.48], [-6.79, 9.49, 24.52], [-4.07, 1.39, 24.3], [-5.41, 2.78, 25.56], [-2.85, 10.86, 25.64], [-8.11, 2.81, 25.82], [-5.44, 8.09, 25.76], [-8.01, 0.1, 25.79], [-8.16, 8.28, 25.96], [-4.16, 9.56, 27.07], [-6.64, 1.52, 27.05], [-4.01, 3.97, 27.0], [-1.42, 1.27, 26.93], [-6.17, 8.56, 28.22], [-1.6, 1.28, 39.07], [-1.3, 9.77, 39.1], [-3.78, 0.16, 38.48], [-10.0, 10.72, 38.33], [-3.13, 2.23, 36.96], [-1.13, 0.45, 36.96], [-0.84, 3.41, 36.14], [-3.19, 10.31, 36.05], [-1.44, 1.46, 34.82], [-1.24, 9.62, 34.73], [-3.75, 0.25, 33.89], [-10.09, 10.71, 33.84], [-3.04, 2.25, 32.52], [-1.18, 0.48, 32.5], [-0.78, 3.36, 31.67], [-3.28, 10.37, 31.66], [-1.44, 1.29, 30.32], [-1.16, 9.68, 30.09], [-3.87, 0.34, 29.53], [-9.84, 10.83, 29.4], [-8.14, 3.46, 39.07], [-7.84, 1.05, 39.1], [-10.31, 2.34, 38.48], [-5.64, 2.0, 38.33], [-9.67, 4.41, 36.96], [-7.67, 2.63, 36.96], [-7.38, 5.59, 36.14], [-9.73, 1.59, 36.05], [-7.98, 3.64, 34.82], [-7.77, 0.91, 34.73], [-10.27, 2.42, 33.9], [-5.71, 2.01, 33.83], [-9.62, 4.43, 32.54], [-7.7, 2.7, 32.51], [-7.39, 5.59, 31.62], [-9.75, 1.62, 31.69], [-8.05, 3.56, 30.34], [-7.73, 0.95, 30.18], [-10.28, 2.47, 29.55], [-5.71, 2.01, 29.41], [-10.32, 7.81, 39.07], [-10.02, 5.41, 39.1], [-1.6, 6.7, 38.48], [-7.82, 6.36, 38.33], [-0.95, 8.77, 36.96], [-9.85, 6.99, 36.96], [-9.55, 9.95, 36.14], [-1.02, 5.95, 36.05], [-10.16, 7.99, 34.82], [-9.95, 5.27, 34.73], [-1.55, 6.78, 33.87], [-7.91, 6.37, 33.84], [-0.92, 8.78, 32.52], [-9.86, 7.09, 32.47], [-9.53, 9.97, 31.61], [-1.0, 6.07, 31.57], [-10.2, 8.0, 30.28], [-9.83, 5.35, 30.16], [-1.61, 7.03, 29.4], [-7.67, 6.43, 29.42], [-5.96, 9.99, 39.07], [-5.66, 7.59, 39.1], [-8.14, 8.88, 38.48], [-3.46, 8.54, 38.33], [-7.49, 0.05, 36.96], [-5.49, 9.17, 36.96], [-5.2, 1.23, 36.14], [-7.55, 8.13, 36.05], [-5.8, 10.17, 34.82], [-5.6, 7.45, 34.73], [-8.11, 8.95, 33.9], [-3.55, 8.55, 33.83], [-7.44, 0.04, 32.55], [-5.53, 9.25, 32.5], [-5.19, 1.25, 31.61], [-7.6, 8.17, 31.65], [-5.93, 10.11, 30.31], [-5.49, 7.44, 30.23], [-8.1, 9.11, 29.5], [-3.43, 8.71, 29.35], [-3.78, 5.63, 39.07], [-3.48, 3.23, 39.1], [-5.96, 4.52, 38.48], [-1.28, 4.18, 38.33], [-5.31, 6.59, 36.96], [-3.31, 4.81, 36.96], [-3.02, 7.77, 36.14], [-5.37, 3.77, 36.05], [-3.62, 5.82, 34.82], [-3.42, 3.09, 34.73], [-5.91, 4.59, 33.88], [-1.37, 4.21, 33.82], [-5.29, 6.57, 32.54], [-3.31, 4.98, 32.5], [-2.99, 7.86, 31.59], [-5.35, 3.79, 31.63], [-3.62, 5.85, 30.3], [-3.25, 3.37, 30.35], [-5.99, 4.62, 29.54], [-1.12, 4.17, 29.53]], "largest_force_eV_per_A": 0.032}, "notes_on_the_results": {"warnings": ["Cu₃TaS₄'s bare levels, and so the dipole, are those of its partly filled plane, and may be far from a real surface's. So may the line-up, where the crystals hardly bond.", "The joined cell has rearranged, moving an atom of Cu in Cu₃TaS₄ by 2.1 Å, and another search could end elsewhere.", "Alone, the slab of Cu₃TaS₄ has rearranged, moving an atom of Cu by 3.8 Å. Its bare levels are that slab's, and the work is measured against it."]}, "run_times": ["structure search with the learned potential PET-MAD and D3 (228 atoms): 728 s on 16 vCPUs (AMD EPYC).", "r²SCAN+rVV10 potentials and edges of a bulk crystal in our DFT code (8 atoms): 9 s on 16 vCPUs (AMD EPYC).", "HSE06 band edges of a bulk crystal in our DFT code (8 atoms): 15 s on 16 vCPUs (AMD EPYC).", "r²SCAN+rVV10 relaxation of a slab in our DFT code, 3 runs (100 to 228 atoms): 113 to 764 s each on 16 vCPUs (AMD EPYC).", "r²SCAN+rVV10 single point of a slab in our DFT code (228 atoms): 652 s on 60 vCPUs (Intel Xeon).", "r²SCAN+rVV10 single point of a slab in our DFT code, 2 runs (100 to 128 atoms): 259 to 475 s each on 16 vCPUs (Intel Xeon)."]}